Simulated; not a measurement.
{"formula": "Ba11InAs9", "space_group": "Iba2", "property": "band gap", "method": {"name": "HSE06, without phonons or spin–orbit coupling, but for the values that name the coupling", "program": "dft", "known_error": "In our tests on 150 semiconductors to which it gave 1 to 4 eV, HSE06 missed the measured gap by 0.3 eV on average, and was up to about 1 eV too narrow in ionic ones."}, "notes": ["HSE06's band edges were sought on its k-mesh, at points where the ground state's bands lie at or near their edges, and where its own levels pointed to a narrower gap. So a place that symmetry doesn't fix is usually taken from those bands, and is only rough.", "Coordinates of k are in the reciprocal axes of the conventional cell."], "structure": {"cell": {"a": 12.344, "b": 13.138, "c": 17.418}, "sites": [["Ba", "4a", 0, 0, 0], ["Ba", "8c", 0.0778, 0.2773, 0.0277], ["Ba", "8c", 0.0968, 0.2708, 0.3399], ["Ba", "8c", 0.1512, 0.1749, 0.6818], ["Ba", "8c", 0.1833, 0.4463, 0.5569], ["Ba", "8c", 0.1856, 0.4433, 0.816], ["In", "4a", 0, 0, 0.2876], ["As", "4b", 0, 0.5, 0.4344], ["As", "8c", 0.0298, 0.4095, 0.1873], ["As", "8c", 0.1222, 0.1099, 0.183], ["As", "8c", 0.1374, 0.1313, 0.8681], ["As", "8c", 0.1758, 0.1791, 0.5014]], "relaxed_in": "r²SCAN+rVV10", "starting_structure": "a guess, made by putting other elements into a known structure and scaling its cell"}, "values": {"band_gap_eV": 1.5, "gap_type": "indirect, but nearly direct", "valence_top_at": "Γ", "conduction_bottom_at": "near k = (0, 0.43, 0)", "least_direct_gap_eV": 1.53, "least_direct_gap_at": "Γ", "band_gap_with_spin_orbit_eV": 1.48}, "ground_state": {"method": "r²SCAN+rVV10", "program": "dft", "energy_above_hull_meV_per_atom": 0, "band_gap_eV": 1.18, "magnetic_order": "none"}, "notes_on_the_results": {"notes": ["At their nearest, the two edges' k-points lie 0.20 Å⁻¹ apart.", "The gap with spin–orbit coupling is HSE06's, less the 0.02 eV that the coupling takes from the gap in r²SCAN on this structure."]}, "run_times": {"this_property": ["HSE06 single point with band energies (42 atoms, 4 k-points, bands at 4 k-points): 68 s on 32 vCPUs (Intel Xeon).", "r²SCAN single point (42 atoms, 2×2×2 k-mesh): 70 s on 4 vCPUs (Intel Xeon).", "r²SCAN single point (42 atoms, 3×3×3 k-mesh): 34 s on 16 vCPUs (Intel Xeon).", "r²SCAN single point with band energies, 2 runs (42 atoms, 2×2×2 k-mesh): 27 s (bands at 18 k-points) and 56 s (bands at 25 k-points) on 16 vCPUs.", "r²SCAN+SOC single point with band energies (42 atoms, 2×2×2 k-mesh, with a search for the band edges over many further k-points): 9.6 min on 16 vCPUs (Intel Xeon).", "Together these used 3.8 vCPU-hours.", "Of these, the runs added for a study of the band edges with spin–orbit coupling (methods run: r²SCAN, r²SCAN+SOC) used 3.2 vCPU-hours.", "A calculation may also rest on runs that weren't added for it."]}}